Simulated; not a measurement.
{"formula": "Ra2YO3Cl", "space_group": "P4/nmm", "property": "orbital make-up of the electronic states", "method": {"name": "r²SCAN, with Löwdin's projections of the states", "program": "our DFT code", "known_error": "In our tests on 61 crystals, our DFT code and VASP agreed within 0.05 eV on a centre and 1 point on a share nine times in ten, but another choice of orbitals often changes a share by 10 to 60% of itself, and typically moves a centre by 0.1 eV, or by 0.3 for an early metal's d and 0.7 for a metal's p."}, "notes": ["Our DFT code projects the states on free atoms' orbitals, made orthogonal by Löwdin's method, and our own script averages over energy, so counts and shares are approximate.", "A shell's centre is the mean energy of the middle 80% of its filled states, over all its element's atoms, and its marks are the means around their 10% and 90% points. Its count includes its share of the bonds, so a formally empty shell has one too.", "What a shell has below the lowest energy that is counted, as in the 2s bands of N, O and F, is left out, so its count can be short.", "Energies are from the valence-band top, and states are counted down to −12 eV. A shell may have gaps between its marks, so its centre is a mean and needn't be a level. Weight in a distant band can pull a mark far out, and the centre too.", "The shares of the highest filled and the lowest empty state are means over any states that are degenerate with them. Those within 0.3 eV can differ, since a flatter band nearby can outweigh that state.", "The rest of the states lies in shells that aren't named, such as most elements' outer s, or in no orbital, as between the atoms. At the lowest empty state it is so large that the named shells are a poor description. Most metals' empty p shells aren't projected on, so their neighbours' counts and shares take in part of that weight.", "The empty d shell of Ra is projected on for the shares, and not for the counts.", "The d shells of Ra and Y are wide enough to take in part of the neighbours' states, so their weight in the filled states can be too high.", "The values leave out spin–orbit coupling.", "The remaining notes are on the crystal's structure and ground state.", "Nearly all the compounds of Ra from which the hull is built are copies of like elements' compounds, so a missing competing phase is likelier than usual.", "The gap in r²SCAN is typically 20 to 30% too narrow, by our tests."], "values": {"filled_shells": {"Y 4d": {"electrons_per_atom": 1.4, "centre_eV": -1.53, "lower_mark_eV": -5.1, "upper_mark_eV": -0.7}, "O 2p": {"electrons_per_atom": 5.2, "centre_eV": -0.88, "lower_mark_eV": -1.9, "upper_mark_eV": -0.3}, "Cl 3p": {"electrons_per_atom": 5.7, "centre_eV": -2.68, "lower_mark_eV": -3.2, "upper_mark_eV": -2.0}}, "shares_within_0.3_eV_of_the_valence_band_top_percent": {"O 2p": 91, "Ra 6d": 2, "Cl 3p": 1, "Y 4d": 1, "the rest": 4}, "shares_within_0.3_eV_of_the_conduction_band_bottom_percent": {"Ra 6d": 60, "O 2p": 3, "Y 4d": 1, "the rest": 36}, "shares_of_the_highest_filled_state_percent": {"O 2p": 95, "Ra 6d": 3, "the rest": 1}, "shares_of_the_lowest_empty_state_percent": {"Ra 6d": 9, "O 2p": 2, "Y 4d": 1, "the rest": 88}}, "structure": {"origin_choice": 2, "cell": {"a": 4.453, "c": 15.28}, "sites": [["Ra", "2c", 0.25, 0.25, 0.0953], ["Ra", "2c", 0.25, 0.25, 0.3532], ["Y", "2c", 0.25, 0.25, 0.7822], ["O", "2c", 0.25, 0.25, 0.9225], ["O", "4f", 0.75, 0.25, 0.2395], ["Cl", "2c", 0.25, 0.25, 0.5773]], "relaxed_in": "r²SCAN", "starting_structure": "a guess, made by putting other elements into another crystal's structure, with its cell estimated from like compounds, by learned potentials and a fit to DFT's volumes"}, "ground_state": {"method": "r²SCAN", "program": "our DFT code", "energy_above_hull_meV_per_atom": 0, "magnetic_order": "none"}, "run_times": {"this_property": ["Our DFT code, r²SCAN single point with density of states, 2 runs (14 atoms, 108 k-points, 676-point k-mesh for the density of states): 38 to 61 s each on 16 vCPUs (Intel Xeon).", "Of these, the runs added for the analysis of the shells (methods run: r²SCAN) used 10 vCPU-minutes.", "Of these, the runs added for the analysis of the band edges (methods run: r²SCAN) used 16 vCPU-minutes.", "A calculation may also rest on runs that weren't added for it."]}}